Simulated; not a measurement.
{"property": "local vibrational modes of a defect", "host": "monoclinic ZrO₂", "formula": "ZrO2", "defect": "Mg on a site of Zr paired with N on a site of O", "symbol": "Mg_Zr–N_O", "charge": "+3", "space_group_of_the_host": "P2_1/c", "series": ["Local modes of N on a site of O paired with another defect, in monoclinic ZrO₂", "Local modes of Mg_Zr–N_O in monoclinic ZrO₂, by charge", "Local modes of Mg_Zr–N_O(+3) across hosts"], "method": "Every value is calculated by DFT, and not measured, in the plane-wave PAW program VASP 6.6.1, and is in the meta-GGA r²SCAN unless it's under another method's name. The cell has 72 sites, on the lattice of r²SCAN in our DFT code, with one mean-value k-point, a cutoff of 500 eV and the PAW files Mg, N_GW_new, O_GW_new and Zr_sv_GW. Its charge has a uniform background, and its forces no correction for that. Each run began with a rough one in PBEsol, from neutral atoms, whose mismatch in charge can set off a BRMIX warning there. The form and spin that it starts from were the lowest at this charge in HSE06, in a search of many sites, shapes and spins in our DFT code, on an earlier build, in which this charge is stable for some Fermi levels. That leaves out states whose carrier spreads into the host's bands. Such a search misses a lower form in about 4% of cases. r²SCAN relaxed that start, and moved the light atom (N#1) by ±0.02 Å along three axes. The other force constants began as the perfect supercell's in r²SCAN, with guessed springs for new bonds. Those that a local mode needs were then calculated, by further moves along it, until at least 95% of it lay along calculated moves. That analysis is by our own code. To compare methods, the screened hybrid HSE06 and the GGAs PBEsol and RPBE were each set to relax the defect in that cell, and to move it there along the highest of those modes, up to three (only the highest of a degenerate set), allowing for a small change in their shape. All keep that one lattice. Each method's own would change its values. There is no dispersion term, spin–orbit coupling, temperature or zero-point expansion of the lattice.", "lab_check": "For modes of heavier atoms, r²SCAN passed a check against 45 measured lines in semiconductors, with none in an oxide. It found no mode for one. Its harmonic values of the rest were 2.0% off on average and 9% at worst, and its changes between defects in one host were 8% off, with the right sign in 269 of the 270 that were over 3%. HSE06 was about 2% off, and PBEsol and RPBE 3 to 4% too low. Over both H and heavier atoms, 45 isotope shifts were 4.6% off. Most of the measured lines were read in abstracts, reviews and tables, and no mode in a gap of the host's bands was among them.", "known_error": "In 95 defects in oxides, nitrides and other crystals with wide gaps, a cell of about twice this size changed local modes by 0.5% on average and 2.6% at most, but for one that relaxed otherwise. A 2×2×2 k-mesh changed those of about 120 defects by 0.2% on average and 3% at most. Harder PAW files at 950 eV changed 115 defects' modes by 0.5% on average and 7% at most. Moving every atom changed three defects' by at most 0.2%. A mode near a band's edge can count as local in one cell and not in another, and one can be missed if it's weakly localised, above all in a gap, or if it lies mostly on a displaced neighbour. Under 1,000 cm⁻¹ HSE06's values, which come from its forces, are now and then rough. ", "definitions": "A local mode here lies outside the perfect crystal's phonon bands (over 1% above their top, or in a gap and 2.5% clear of them), and has at least 30% of its kinetic energy on the light atoms and their neighbours. The defect's other atoms may have modes of their own, which are given apart, and only where they were calculated and lie over 2% above the bands. The point group is that of the atoms within about 3 Å of the defect, to 0.05 Å. Modes that it makes degenerate are given as one, at their mean, since the cell's shape and its k-points can split them, and can lower the point group too. Wavenumbers are harmonic unless they're called anharmonic, and are for each element's commonest isotope. Whether a mode shows in infrared absorption or Raman scattering isn't calculated. A light atom's force constants and own wavenumbers are with every other atom held, along its three principal axes, and aren't lines of a spectrum. Its quartiles are those of the wavenumbers among which its kinetic energy along that axis is shared once all atoms move. Inside the host's bands these are rough, since they rest mostly on the perfect crystal's force constants, and are no sharp lines. A small v is a vacancy.", "structure_in_r²SCAN": {"shape": "One Mg lies 0.59 Å from a 7-fold site of Zr, with 6 O at 1.97 to 2.24 Å and 1 N at 2.54 Å. One N lies between the sites, with 2 O at 1.26 to 1.27 Å and 2 Zr at 2.81 to 2.90 Å. A 3-fold site of O is empty, 2.52 Å from the Mg and 2.86 Å from the N. Those two atoms are 2.54 Å apart.", "point_group": "C1", "atoms_Å": {"N#1": "0.000 0.000 0.000", "O#2": "0.674 -1.062 -0.116", "O#3": "0.384 0.881 -0.838", "Zr#4": "-1.390 0.449 2.397", "Zr#5": "-1.161 -2.651 -0.207", "Mg#6": "2.475 0.195 -0.558"}, "largest_force_left_eV/Å": 0.007}, "electrons_in_r²SCAN": {"net_spin_μB": 0, "least_gap_within_one_spin_at_the_k_point_eV": 1.69, "energies_of_other_net_spins_above_it_unrelaxed_eV": {"2 μB": 1.92}}, "top_of_the_host's_phonon_bands_in_r²SCAN": "806 cm⁻¹, from the force constants of a perfect cell of 144 sites. Those lack the long-range field of the longest longitudinal optical waves, which may lie higher, or in a gap. Without that field a gap among the optical bands can also close, and a mode in it then isn't listed.", "local_modes": [{"r²SCAN_wavenumber_cm⁻¹": 1285, "degeneracy": 1, "lies": "59% above the host's phonon bands", "shares_of_its_kinetic_energy": {"N#1": 0.56, "O#2": 0.34, "O#3": 0.1}, "moves_for_a_longest_of_1": {"N#1": "-0.74 0.43 0.52", "O#2": "0.44 -0.56 -0.15", "O#3": "0.19 0.20 -0.29"}, "changes_of_bonds_with_those_moves": {"N#1–O#2": 1.52, "N#1–O#3": 0.65, "N#1–Zr#4": -0.88, "N#1–Zr#5": 0.14}, "isotopes_in_r²SCAN": [{"change": "¹⁵N in place of ¹⁴N at N#1", "wavenumber_cm⁻¹": 1261, "shift_cm⁻¹": -23.8}, {"change": "¹⁸O in place of ¹⁶O at O#2", "wavenumber_cm⁻¹": 1263, "shift_cm⁻¹": -22.2}], "by_method_cm⁻¹": {"r²SCAN": 1285, "HSE06": 1402, "PBEsol": 1258, "RPBE": 1229}, "methods'_range_as_%_of_their_mean": 13.4}, {"r²SCAN_wavenumber_cm⁻¹": 1210, "degeneracy": 1, "lies": "50% above the host's phonon bands", "motion": "It mainly stretches O#3–N#1.", "shares_of_its_kinetic_energy": {"N#1": 0.62, "O#3": 0.29, "O#2": 0.07}, "moves_for_a_longest_of_1": {"N#1": "-0.09 -0.85 0.52", "O#2": "-0.15 0.28 -0.02", "O#3": "0.22 0.44 -0.41"}, "changes_of_bonds_with_those_moves": {"N#1–O#2": -0.93, "N#1–O#3": 1.6, "N#1–Zr#4": -0.36, "N#1–Zr#5": -0.79}, "isotopes_in_r²SCAN": [{"change": "¹⁵N in place of ¹⁴N at N#1", "wavenumber_cm⁻¹": 1185, "shift_cm⁻¹": -25.2}, {"change": "¹⁸O in place of ¹⁶O at O#3", "wavenumber_cm⁻¹": 1189, "shift_cm⁻¹": -21.0}], "by_method_cm⁻¹": {"r²SCAN": 1210, "HSE06": 1329, "PBEsol": 1206, "RPBE": 1163}, "methods'_range_as_%_of_their_mean": 13.6}, {"r²SCAN_wavenumber_cm⁻¹": 862, "degeneracy": 1, "lies": "7% above the host's phonon bands", "shares_of_its_kinetic_energy": {"O#3": 0.43, "O#2": 0.42, "N#1": 0.14}, "moves_for_a_longest_of_1": {"N#1": "0.47 -0.08 -0.40", "O#2": "-0.08 -0.83 0.54", "O#3": "-0.34 0.93 -0.16"}, "changes_of_bonds_with_those_moves": {"N#1–O#2": 0.25, "N#1–O#3": 0.29, "N#1–Zr#4": 0.59}, "isotopes_in_r²SCAN": [{"change": "¹⁵N in place of ¹⁴N at N#1", "wavenumber_cm⁻¹": 858, "shift_cm⁻¹": -4.4}], "by_method_cm⁻¹": {"r²SCAN": 862, "HSE06": 887, "PBEsol": 837, "RPBE": 829}, "methods'_range_as_%_of_their_mean": 6.9}], "light_atoms_in_r²SCAN": [{"atom": "N#1", "neighbours_Å": {"O#2": 1.263, "O#3": 1.275, "Zr#4": 2.807, "Zr#5": 2.901}, "principal_axes": [{"axis": "0.75 -0.35 -0.56", "force_constant_eV/Å²": 53.2, "own_wavenumber_cm⁻¹": 1016, "quartiles_cm⁻¹": [260, 1290, 1290]}, {"axis": "0.06 0.88 -0.47", "force_constant_eV/Å²": 48.4, "own_wavenumber_cm⁻¹": 969, "quartiles_cm⁻¹": [220, 1210, 1210]}, {"axis": "-0.65 -0.32 -0.69", "force_constant_eV/Å²": 5.81, "own_wavenumber_cm⁻¹": 336, "quartiles_cm⁻¹": [170, 350, 400]}]}], "bonds_by_method_Å": {"mean from N#1 to O#2 and O#3": {"r²SCAN": 1.269, "HSE06": 1.251, "PBEsol": 1.274, "RPBE": 1.285}}, "host_crystal": {"primitive_cell_Å": ["5.1534 0.0000 -0.0098", "0.0000 5.2249 0.0000", "-0.8617 0.0000 5.2606"], "supercell_matrices": {"72 sites": [[-1, 1, 1], [-1, -1, 1], [1, 0, 2]]}}, "run_times": ["r²SCAN relaxation, force constants and local modes, in VASP, in the small cell (72 atoms): 1,851 s on 16 vCPUs (AMD EPYC).", "HSE06 relaxation and displacements, in VASP, in the small cell (72 atoms): 5,351 s on 32 vCPUs (AMD EPYC).", "PBEsol relaxation and displacements, in VASP, in the small cell (72 atoms): 548 s on 16 vCPUs (AMD EPYC).", "RPBE relaxation and displacements, in VASP, in the small cell (72 atoms): 740 s on 16 vCPUs (AMD EPYC).", "r²SCAN single point at another spin, in VASP, in the small cell (72 atoms): 195 s on 16 vCPUs (AMD EPYC)."]}